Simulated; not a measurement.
{"film": "amorphous In–Ga–Sn oxide (In:Ga:Sn = 1:1:1)", "defect": "an oxygen vacancy", "series": "Oxygen vacancies in amorphous In–Ga–Sn oxide (In:Ga:Sn = 1:1:1), from site to site", "method": "Plane-wave PAW DFT in our DFT code, at the one k-point (¼, ¼, ¼) and at the film's own fixed lattice. r²SCAN found the structures, with the middle of a smooth cutoff at 330 eV in the searches and then at 540 eV. HSE06, DD-PBE0 and HISS are single points at those structures, at 510 eV. DD-PBE0 has 1/ε∞ = 0.269 of exact exchange, by the film's calculated ε∞, and HISS is a double range-separated hybrid. An even number of electrons was relaxed without spin, and then tested for a lower magnetic state in r²SCAN, but in the hybrids only at saddles with a narrow gap. \"HSE06, relaxed\" is no single point, but has each structure converged again in HSE06. At each charge DFT relaxed starting structures about the site, and for a full shell that stayed there a learned potential proposed more. The lowest form at the site was taken, which needn't be the lowest in the cell. Where hops were searched, it then settled, step by step, into any lower minimum that it reaches with its electrons kept, either over less than 0.2 eV or, if that minimum is no hop away, by a way no higher than its lowest hop. Values are for the settled form unless they say otherwise. A vacancy lies at that O site of the perfect film which is left over when all O are matched to those by the least movement, so it can move while trapped electrons stay on some of the same metals. An ionised one often settles at another site, and its main level then includes that move. Annealing, which wasn't done, would let an ionised one find lower sites and the glass close up further about it, and so raise its levels. Where no other start held two electrons, some moved metals or an O by 1 to 3 Å to make room for them, and how fast such a form arises is unknown. A hop moves an O or H by over 1.5 Å to another site, or changes what an H is bonded to. It keeps any trapped electrons at every minimum and saddle on its way, and in r²SCAN has a barrier back of at least 0.15 eV. Its barrier is r²SCAN's highest saddle over the start, with no zero-point energy or correction for images. Where it has several, those within 0.1 eV of that one were tested too, and some lower ones, as where its prefactor is large. Its rate adds the waiting time over any of them that lengthens the wait by a quarter or more in some method. An untested one may still be the slowest. A rate is along that one way, and counts no time in any minimum but the start. A hop's end may fall further. A single hop may be undone, so these aren't the activation energies of diffusion. Climbing-image nudged elastic bands (NEBs) ran towards the likeliest neighbouring minima. A saddle was sought at each hump, and any that converged was relaxed down both sides, until saddles, or NEBs with no hump, joined the two ends, or a few rounds had run. The lowest hops found are given, with each sort of end in turn. Rates are from harmonic transition-state theory with quantum modes and no thermal expansion, times Skodje and Truhlar's tunnelling factor for a parabolic barrier. A prefactor is one saddle's rate divided by exp(−barrier/kT), so it includes the zero-point energy, which the barrier leaves out. Every method's rate has r²SCAN's prefactor, in which any other mode within 15 cm⁻¹ of zero counts as 15. The modes are the whole cell's, at the lower cutoff. Structures and charges are r²SCAN's. A metal counts as bonded to O and to H within 2.65 and 2.45 Å for In, 2.35 and 2.2 Å for Ga and 2.6 and 2.35 Å for Sn. A bond to O is broken or made if it passes that by 0.15 Å on both sides. Coordinates are in Å from the O, the vacant site, the H or the middle of two H.", "film's_making": "The film is modelled by 6 cubic and periodic cells of 152 atoms, with no surface and no hydrogen of their own. They're fully oxidised (In at +3, Ga at +3, Sn at +4), so no cation dopes them, and they have no carriers. A learned potential cooled each from a melt, at 30 K/ps from 1,900 to 700 K, at no pressure. Its cations began mixed at random, and cells so small can't show whether they would separate. r²SCAN relaxed the cells to zero pressure, though a cube keeps a shear stress, mostly of 1 to 2 GPa, and aged them: it put a vacancy (neutral, and +2) or a proton at each O, or a hydride beside each metal atom, relaxed, undid that and relaxed again, and kept forms that were over 0.04 eV lower with no O–O or metal–metal bond. A wider search can still find lower ones. A sputtered or ALD film isn't made so, and its structure may differ.", "known_errors": "A random sample of defects was repeated, across some tens of amorphous oxides of In or Sn with various other cations. At the same structures, 55 r²SCAN barriers differed in VASP by 0.04 eV (root mean square; 5% of their mean). Against the RPA at the same structures, 227 barriers differed by 14% of their mean in r²SCAN, 8% in HSE06, 7% in DD-PBE0 and 18% in HISS (root mean squares). On average r²SCAN's were 7% lower, and HISS's 7% higher. The following tests are of the same methods in amorphous In–Ga–Zn oxides, and not in this film. At 34 sites r²SCAN's search was repeated with twice the effort and another seed. Of their 50 lowest barriers, 37 stayed within 0.05 eV. The rest moved by a median of 24%, and three several-fold, mostly as the defect began in another form. At the full cutoff and with opposite finite differences, 12 hops' r²SCAN prefactors moved by 0.08 of a decade (root mean square; 20%), but the harmonic approximation itself wasn't tested. Converged again in cells eight times as large, in r²SCAN at the lower cutoff, 61 barriers moved by 0.10 eV (root mean square; 12% of their mean), and most where the defect rearranges the film widely. Nine more had saddles whose filled level lay over r²SCAN's conduction edge or within 0.3 eV of it, and at least four of those ionised. Even with their electrons kept at the defect, the nine fell by 25% on average (17% in HSE06 at those structures), and two by over 75%. ", "lab_check": "Nothing that this method gives for defects in this film has been checked against measurements. Against six measured amorphous oxides with Sn or Mg, HSE06's gaps were on average 31% too narrow, and HISS's and DD-PBE0's 12 and 15% off (root mean squares). What follows is of the same method in oxides of In, Ga and Zn alone. We found no measured barrier or rate that is known to be this defect's, so these values are unchecked. Models of films' anneals and transistors' drift that were built on like calculations have missed their tests against measurements.", "cell": {"atoms": "In19 Ga19 Sn19 O95", "side_Å": 12.44, "film's_density_g/cm³": 6.24}, "site": "cell 5, site 114 (InGaSn), an O that was chosen at random, apart from its cell's others", "charges": [{"charge": "+2", "start": {"vacant_O_site_in_the_perfect_film,_which_isn't_the_chosen_one": {"its_metals_(and_how_many_O_each_has)": "Ga at 1.86 Å (5 O), Ga at 1.89 Å (5 O), In at 2.05 Å (5 O)", "Bader_charge_e": -1.3, "electron's_potential_energy_over_the_mean_at_O_eV": 0.39}}, "search": "19 relaxations at neighbouring places, 39 NEBs and 39 saddles", "hops": [{"hop": "the vacancy moves", "saddles_on_the_way": 1, "film's_change": {"furthest_move": "O by 1.80 Å", "move_over_0.5_Å": "4 O", "bonds_broken": "1 In–O and 2 Ga–O", "bonds_made": "1 In–O"}, "saddle": {"its_unstable_mode_moves_most": "O", "moving_O's_metals": "Ga at 1.80 Å (4 O), Sn at 2.00 Å (6 O)", "atoms_within_3.5_Å_of_the_moving_O_xyz": "O 0.00 0.00 0.00; Ga 0.19 -1.41 1.10; Sn -0.36 1.81 -0.77; O 2.00 -1.51 0.71; O -0.51 -0.57 2.60; Ga 2.50 0.36 1.00; O -1.46 2.11 0.95; O -1.62 0.87 -2.08; In -2.44 0.35 1.63; O 0.75 -1.42 -2.54; O 1.19 1.63 -2.25; O 1.20 2.83 0.06; In -1.40 -1.17 -2.57; O -0.30 -3.12 0.82; O -3.33 -0.02 -0.23; O 2.00 1.49 2.40", "imaginary_wavenumber_cm⁻¹": 157}, "end": {"metals_about_the_emptied_site": "Ga2Sn"}, "end_over_the_start_eV": {"r²SCAN": -0.23, "HSE06": -0.05, "DD-PBE0": -0.03, "HISS": 0.12}, "barrier_eV": {"r²SCAN": 0.36, "HSE06": 0.4, "DD-PBE0": 0.4, "HISS": 0.43, "HSE06, relaxed": 0.4}, "barrier's_range_across_methods": {"eV": 0.07, "percent_of_their_mean": 18}, "zero-point_change_eV": -0.02, "rates": {"100 °C": {"prefactor_THz": 10.0, "log10_of_the_rate_per_second": {"r²SCAN": 8.2, "HSE06": 7.6, "DD-PBE0": 7.6, "HISS": 7.2, "HSE06, relaxed": 7.7}, "range_in_decades": 1.0}, "250 °C": {"prefactor_THz": 10.0, "log10_of_the_rate_per_second": {"r²SCAN": 9.5, "HSE06": 9.2, "DD-PBE0": 9.1, "HISS": 8.9, "HSE06, relaxed": 9.2}, "range_in_decades": 0.7}, "400 °C": {"prefactor_THz": 10.0, "log10_of_the_rate_per_second": {"r²SCAN": 10.3, "HSE06": 10.0, "DD-PBE0": 10.0, "HISS": 9.8, "HSE06, relaxed": 10.0}, "range_in_decades": 0.5}}, "notes": ["At the end, relaxing in HSE06 led to another structure, with a move of 1.0 Å, so that has no value."]}, {"hop": "the vacancy moves", "saddles_on_the_way": 2, "at_the_highest": "a rearrangement on the way", "film's_change": {"furthest_move": "O by 2.12 Å", "move_over_0.5_Å": "3 O and 2 Ga", "bonds_broken": "2 Ga–O", "bonds_made": "5 Ga–O"}, "saddle": {"its_unstable_mode_moves_most": "O", "moving_O's_metals": "Ga at 1.88 Å (4 O), In at 2.01 Å (5 O)", "atoms_within_3.5_Å_of_the_moving_O_xyz": "O 0.00 0.00 0.00; Ga -1.57 -0.88 -0.54; In 0.25 0.84 1.81; O 1.26 1.33 -1.88; O 0.64 -2.33 -1.13; Ga 0.42 -2.57 0.79; O -1.43 -2.24 0.77; In 1.21 -0.71 -2.46; Ga -0.33 2.18 -1.79; O -2.80 -0.06 0.63; O -1.49 -1.09 -2.39; O 1.33 2.56 1.07; Ga 3.03 -0.82 1.22; O 3.35 0.78 0.34; Sn 2.50 2.35 -0.60", "imaginary_wavenumber_cm⁻¹": 143}, "end": {"metals_about_the_emptied_site": "InGa2"}, "end_over_the_start_eV": {"r²SCAN": -0.73, "HSE06": -0.76, "DD-PBE0": -0.77, "HISS": -0.77, "HSE06, relaxed": -0.77}, "barrier_eV": {"r²SCAN": 0.68, "HSE06": 0.69, "DD-PBE0": 0.7, "HISS": 0.76, "HSE06, relaxed": 0.69}, "barrier's_range_across_methods": {"eV": 0.08, "percent_of_their_mean": 11}, "zero-point_change_eV": -0.03, "rates": {"100 °C": {"prefactor_THz": 26.0, "log10_of_the_rate_per_second": {"r²SCAN": 4.3, "HSE06": 4.1, "DD-PBE0": 4.0, "HISS": 3.2, "HSE06, relaxed": 4.2}, "range_in_decades": 1.1}, "250 °C": {"prefactor_THz": 25.0, "log10_of_the_rate_per_second": {"r²SCAN": 6.9, "HSE06": 6.7, "DD-PBE0": 6.6, "HISS": 6.1, "HSE06, relaxed": 6.8}, "range_in_decades": 0.8}, "400 °C": {"prefactor_THz": 25.0, "log10_of_the_rate_per_second": {"r²SCAN": 8.3, "HSE06": 8.2, "DD-PBE0": 8.1, "HISS": 7.7, "HSE06, relaxed": 8.3}, "range_in_decades": 0.6}}}, {"hop": "the vacancy moves", "saddles_on_the_way": 1, "film's_change": {"furthest_move": "O by 2.22 Å", "move_over_0.5_Å": "4 O and 1 Ga", "bonds_broken": "1 In–O and 2 Ga–O", "bonds_made": "2 In–O and 1 Ga–O"}, "saddle": {"its_unstable_mode_moves_most": "O", "moving_O's_metals": "Ga at 1.73 Å (4 O), Ga at 1.81 Å (5 O)", "atoms_within_3.5_Å_of_the_moving_O_xyz": "O 0.00 0.00 0.00; Ga 0.92 1.23 0.80; Ga -1.65 -0.68 0.30; O -1.77 -0.50 -1.69; O 2.63 0.66 0.46; O -1.47 -0.50 2.31; O -1.28 -2.55 0.46; Ga 2.69 -0.46 -1.04; O 0.12 1.98 2.30; O 1.65 -1.53 -2.05; O 1.39 2.81 -0.01; In -0.85 1.09 -2.88; Ga 0.27 -2.99 1.31; O 1.32 0.97 -2.85; O -3.41 -0.06 0.45", "imaginary_wavenumber_cm⁻¹": 119}, "end": {"metals_about_the_emptied_site": "Ga3"}, "end_over_the_start_eV": {"r²SCAN": -0.88, "HSE06": -0.83, "DD-PBE0": -0.82, "HISS": -0.79, "HSE06, relaxed": -0.84}, "barrier_eV": {"r²SCAN": 0.69, "HSE06": 0.73, "DD-PBE0": 0.74, "HISS": 0.8, "HSE06, relaxed": 0.72}, "barrier's_range_across_methods": {"eV": 0.11, "percent_of_their_mean": 15}, "zero-point_change_eV": -0.02, "rates": {"100 °C": {"prefactor_THz": 26.0, "log10_of_the_rate_per_second": {"r²SCAN": 4.1, "HSE06": 3.5, "DD-PBE0": 3.4, "HISS": 2.6, "HSE06, relaxed": 3.7}, "range_in_decades": 1.5}, "250 °C": {"prefactor_THz": 26.0, "log10_of_the_rate_per_second": {"r²SCAN": 6.8, "HSE06": 6.4, "DD-PBE0": 6.3, "HISS": 5.7, "HSE06, relaxed": 6.5}, "range_in_decades": 1.0}, "400 °C": {"prefactor_THz": 27.0, "log10_of_the_rate_per_second": {"r²SCAN": 8.2, "HSE06": 7.9, "DD-PBE0": 7.9, "HISS": 7.4, "HSE06, relaxed": 8.1}, "range_in_decades": 0.8}}}]}, {"charge": "0", "start": {"vacant_O_site_in_the_perfect_film": {"its_metals_(and_how_many_O_each_has)": "Ga at 1.85 Å (5 O), Sn at 2.05 Å (6 O), In at 2.09 Å (5 O)", "Bader_charge_e": -1.32, "electron's_potential_energy_over_the_mean_at_O_eV": -0.02}, "trapped_electrons": {"of_the_highest_filled_level": "In with 4 O has 18% (and gains 0.54 e), Ga with 4 O has 16% (and gains 0.52 e)", "closest_of_those_metals": "In–Ga at 2.97 Å, against 3.59 in the perfect film"}}, "search": "13 relaxations at neighbouring places, 13 NEBs and 14 saddles", "ionising": "It can give electrons to the conduction band. In r²SCAN the lowest such way found has its top 0.46 eV over the start. That is only an upper bound, and has no rate, since the band lies well over its true edge at this k-point.", "hops": "None with a converged saddle and its electrons trapped all the way was found within about 3.5 eV, which doesn't show that there is none.", "notes": ["The search went on past any minimum in which its electrons stayed on the same two metals, or in the same lone pair of a Sn, Sb or Ge, and counted that as its own site."]}], "note_on_the_runs": "A run of rough relaxations has up to four, with the time of all and the steps of the longest.", "run_times": ["rough r²SCAN relaxations of a search, in our DFT code, 11 runs (151 atoms): 74 to 1,184 s each on 4 vCPUs (AMD EPYC, AMD EPYC 9755, Intel Xeon).", "rough r²SCAN bands, with their saddles and descents, in our DFT code, 52 runs (151 atoms): 281 to 2,979 s each on 4 vCPUs (AMD EPYC, AMD EPYC 9755, Intel Xeon).", "r²SCAN saddle search and single point, in our DFT code, 3 runs (151 atoms): 263 to 399 s each on 8 vCPUs (Intel Xeon).", "single points in HSE06, DD-PBE0, HISS, with the search for lower states, in our DFT code, 6 runs (151 atoms): 37 to 54 s each on one H100.", "HSE06 saddle search and single point, in our DFT code, 3 runs (151 atoms): 31 to 45 s each on one H100.", "r²SCAN relaxation and single point, in our DFT code, 4 runs (151 atoms): 198 to 248 s each on 8 vCPUs (AMD EPYC 9755).", "HSE06 relaxation and single point, in our DFT code, 3 runs (151 atoms): 24 to 27 s each on one H100.", "the whole cell's rough r²SCAN force constants, by finite differences, in our DFT code, 4 runs (151 atoms): 139 to 159 s each on one H100."]}